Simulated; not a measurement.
{"subject": "a clean grain boundary", "material": "RhAl (CsCl type)", "boundary": "Σ5 (001) twist boundary", "method": "Plane-wave PAW DFT in our DFT code, at 0 K, without vibrations or spin–orbit coupling. The cell is a periodic bicrystal of 180 atoms, with two equivalent boundaries about 14 Å apart. r²SCAN relaxed its atoms (to 0.01 eV/Å, from a shaken start in place of the program's test for saddles) and its third vector, with the other two held at r²SCAN's bulk lattice. The boundary's energy is the bicrystal's excess over the perfect crystal, on the same k-points in the plane. The work of separation is the energy to part one boundary into two faces in the same repeat, so it has no plastic work and no larger reconstruction. The faces are as the cut leaves them, and may keep part of the boundary. r²SCAN relaxed the faces on a coarser mesh, and their energy is on the bicrystal's. The values in PBEsol and RPBE are single points on r²SCAN's structures, scaled evenly to each method's own bulk volume. The bicrystal's mesh has 38 k-points, a Gaussian smearing of 0.15 eV is extrapolated to none, and the smooth cutoff's middle is 450 eV in r²SCAN, 450 eV in PBEsol and 450 eV in RPBE. The search for lower electronic states was on for these energies.", "search": "Potentials only proposed the structures. 2,381 trials, many with annealing, varied the grains' slide and the boundary's number of atoms, in repeats of up to 2 coincidence cells, at the crystal's own composition. Most ran on the learned potential NEP89, and the learned potential PET-MAD ranked the best. The first two searches, which were independent, ended on the same energy. r²SCAN relaxed 7 candidates, and this is the lowest that ended soundly, or the simplest within 0.003 J/m² plus 0.7% of it. The cut is the weakest that the potential found among 129 flat and wavy ones, with the two weakest compared in r²SCAN.", "lab_check": "Our energies of conducting compounds' boundaries have no lab check, as we found no usable measurement.", "our_tests": "These are of samples from all our crystals. Of 62 boundaries searched again, about three times as long and from other seeds, 4 fell by 3 to 5% in energy and no other by over 1%. In 30, grains 1.7 times as thick changed the energy by 1.3% on average (at most 6.5%), and the excess volume by 0.03 Å (10% of its mean). Relaxing 13 again, with no symmetry and the program's own tolerances and test for saddles, left 12 within 0.5%, while one grain of the other transformed. On six, VASP's r²SCAN was within 3% of our DFT code's in the work of separation, and in the energy within 4%, or 0.003 J/m² for a twin of 0.02.", "doubts": ["Its work of separation is an upper bound, as a larger repeat or a further search may find a weaker cut."], "geometry": {"disorientation_deg": 36.9, "lower_grain's_directions": {"x": "[310]", "y": "[-130]"}, "r²SCAN_lattice_constants_A": [2.979, 2.979, 2.979], "in_series": ["twist on (001), at 36.9° (the twist angle)"]}, "boundary_energy_J_m2": {"r²SCAN": 1.664, "PBEsol": 1.637, "RPBE": 1.4}, "work_of_separation_J_m2": {"r²SCAN": 3.34, "PBEsol": 3.55, "RPBE": 2.8}, "agreement": "The methods agree on the sign of the boundary's energy, and span 16% of r²SCAN's value. The methods agree on the sign of the work of separation, and span 22% of r²SCAN's value.", "r²SCAN_plain_faces": {"about": "r²SCAN relaxed the perfect crystal's slab, 14 Å thick or more and in its smallest repeat, at the flat cut on this plane that the potential found weakest. Where the grains' planes differ, it's the mean of their two slabs. They weren't rebuilt, and here lie well above the faces that the boundary's own cut leaves. The work to those faces is the work of that cleaving less the boundary's energy.", "work_of_cleaving_the_perfect_crystal_J_m2": 5.96, "work_of_separation_to_those_faces_J_m2": 4.3}, "r²SCAN_form": {"about": "A bond joins unlike atoms within 3.22 Å, so any between like atoms go uncounted. An atom is disturbed if its nearest shells, of twelve or more atoms, lie, as a root mean square, over a tenth of the shortest bond from their places in either grain. A hole's radius is the distance from its middle to the nearest nucleus. Counts are for one boundary.", "excess_volume_A3_per_A2": 0.51, "repeat_in_coincidence_cells": 2, "repeat's_area_A2": 88.7, "the_boundary's_plane_is": "no mirror or glide plane", "disturbed_atoms_per_nm2": 40.6, "net_bonds_missing_per_nm2": 18.0, "bonds_cut_in_separation_per_nm2": 33.8, "shortest_distances_A": {"bicrystal": {"Al–Al": 2.76, "Al–Rh": 2.35, "Rh–Rh": 2.89}, "bulk": {"Al–Al": 2.98, "Al–Rh": 2.58, "Rh–Rh": 2.98}}, "roomiest_hole's_radius_A": {"bicrystal": 2.08, "bulk": 1.67}}, "r²SCAN_sites": {"about": "The 12 most disturbed of the boundary's unlike sites, and then the bulk's.", "columns": ["element", "height_over_the_boundary_A", "in_each_repeat", "bonds", "shortest_bond_A", "mean_bond_A", "voronoi_volume_A3", "bader_charge_e"], "rows": [["Al", 0.0, 2, 8, 2.7, 2.71, 15.7, 1.76], ["Al", 0.28, 2, 6, 2.39, 2.56, 14.8, 2.0], ["Al", 0.29, 2, 6, 2.38, 2.56, 14.7, 2.0], ["Rh", 1.8, 2, 6, 2.35, 2.52, 14.6, -2.05], ["Rh", 1.79, 2, 6, 2.36, 2.52, 14.7, -2.02], ["Al", 0.27, 2, 6, 2.36, 2.54, 14.9, 1.98], ["Al", 0.27, 2, 6, 2.36, 2.55, 14.9, 1.98], ["Rh", 1.49, 2, 8, 2.62, 2.67, 15.2, -1.62], ["Rh", 1.85, 2, 7, 2.38, 2.53, 13.5, -2.39], ["Rh", 1.85, 2, 7, 2.38, 2.53, 13.5, -2.41], ["Rh", 1.68, 2, 7, 2.52, 2.59, 14.8, -1.87], ["Rh", 1.67, 2, 7, 2.51, 2.6, 14.9, -1.81], ["Rh", "bulk", null, 8, 2.58, 2.58, 13.2, -2.15], ["Al", "bulk", null, 8, 2.58, 2.58, 13.2, 2.15]]}, "r²SCAN_other_forms": [{"repeat_in_coincidence_cells": 2, "boundary_energy_J_m2": 1.667, "excess_volume_A3_per_A2": 0.36}, {"repeat_in_coincidence_cells": 2, "boundary_energy_J_m2": 1.676, "excess_volume_A3_per_A2": 0.54}], "r²SCAN_structure": {"about": "The relaxed bicrystal, in Cartesian Å. One boundary lies at z = 13.92, and the other at about -1.", "cell": [[4.709, 4.709, 0.0], [-9.419, 9.419, 0.0], [2.876, -4.663, 27.825]], "atoms": ["Rh -6.60 8.47 0.01", "Rh 0.98 2.86 0.18", "Rh -0.04 9.39 0.19", "Rh -1.88 3.76 0.22", "Rh -0.94 6.60 0.24", "Rh 1.88 5.65 0.25", "Rh -5.63 11.42 0.30", "Rh -2.83 10.25 0.33", "Rh -3.70 7.49 0.36", "Rh -0.07 0.05 0.36", "Al -7.50 10.35 1.60", "Al -5.68 6.61 1.62", "Al -4.77 9.42 1.63", "Al -3.72 12.25 1.63", "Al 0.02 4.70 1.70", "Al 0.93 7.55 1.70", "Al -2.85 5.63 1.72", "Al -0.92 1.90 1.73", "Al 2.80 3.78 1.75", "Al -1.86 8.46 1.76", "Rh -6.59 8.48 3.18", "Rh -1.88 3.77 3.22", "Rh 0.95 2.82 3.23", "Rh -4.72 4.71 3.23", "Rh -5.65 11.30 3.24", "Rh -0.94 6.58 3.24", "Rh 1.88 5.66 3.26", "Rh -2.83 10.36 3.26", "Rh 0.01 0.00 3.27", "Rh -3.78 7.54 3.27", "Al 1.89 0.94 4.70", "Al -3.77 12.24 4.70", "Al -4.71 9.42 4.70", "Al -5.66 6.60 4.70", "Al -2.83 5.66 4.72", "Al 0.94 7.54 4.72", "Al 0.01 4.70 4.72", "Al 2.84 3.77 4.72", "Al -0.93 1.88 4.72", "Al -1.89 8.48 4.72", "Rh -6.60 8.48 6.19", "Rh -1.88 3.76 6.20", "Rh -0.94 6.59 6.20", "Rh 0.94 2.83 6.21", "Rh 0.00 0.00 6.21", "Rh -4.71 4.71 6.21", "Rh -5.65 11.30 6.22", "Rh -3.77 7.54 6.23", "Rh -2.83 10.36 6.23", "Rh 1.89 5.65 6.23", "Al -2.82 5.65 7.71", "Al -3.77 12.25 7.71", "Al 1.87 0.94 7.71", "Al -1.88 8.47 7.71", "Al -5.65 6.59 7.71", "Al -4.72 9.43 7.71", "Al 0.95 7.53 7.72", "Al 0.00 4.71 7.72", "Al -0.94 1.88 7.73", "Al 2.82 3.77 7.73", "Rh -0.93 6.59 9.15", "Rh -0.01 0.00 9.16", "Rh -1.88 3.76 9.17", "Rh -6.59 8.47 9.17", "Rh -3.77 7.55 9.18", "Rh 0.94 2.83 9.19", "Rh -4.70 4.71 9.19", "Rh 3.76 1.89 9.20", "Rh -2.83 10.36 9.21", "Rh 1.88 5.65 9.25", "Al -2.85 5.67 10.67", "Al 1.90 0.93 10.68", "Al 5.63 2.81 10.70", "Al -1.86 8.50 10.70", "Al -5.63 6.58 10.72", "Al -4.73 9.43 10.73", "Al -0.99 1.88 10.79", "Al 0.06 4.71 10.80", "Al 0.97 7.52 10.81", "Al 2.79 3.78 10.82", "Rh 0.07 -0.05 12.07", "Rh -1.01 6.64 12.07", "Rh -1.88 3.88 12.10", "Rh 0.92 2.71 12.13", "Rh -6.59 8.47 12.18", "Rh -3.77 7.53 12.19", "Rh -2.83 10.36 12.21", "Rh -4.67 4.74 12.24", "Rh 3.73 1.85 12.24", "Rh 1.89 5.66 12.42", "Al -1.85 8.54 13.63", "Al 5.61 2.77 13.64", "Al -4.63 9.37 13.64", "Al -5.73 6.64 13.65", "Al -2.74 5.71 13.92", "Al 1.85 0.88 13.92", "Al -1.82 2.78 14.18", "Al 0.92 3.88 14.19", "Al 0.08 6.66 14.19", "Al 3.72 4.70 14.20", "Rh -2.81 10.38 15.41", "Rh 2.82 2.81 15.58", "Rh -3.71 3.83 15.60", "Rh 1.91 5.68 15.62", "Rh 0.03 1.91 15.63", "Rh -0.92 4.73 15.66", "Rh -4.57 6.63 15.70", "Rh 3.68 0.02 15.72", "Rh -1.81 7.49 15.76", "Rh 0.92 -0.85 15.76", "Al -5.64 4.77 17.01", "Al 4.74 1.88 17.02", "Al -6.57 7.51 17.03", "Al -3.74 8.55 17.04", "Al 0.98 3.77 17.11", "Al -1.87 2.87 17.11", "Al -0.94 0.00 17.13", "Al 0.05 6.64 17.14", "Al 1.89 0.99 17.16", "Al -2.79 5.66 17.16", "Rh -2.80 10.39 18.56", "Rh 1.91 5.67 18.62", "Rh 2.86 2.84 18.63", "Rh 0.02 1.90 18.63", "Rh 3.79 0.02 18.64", "Rh -3.75 3.80 18.65", "Rh -4.69 6.62 18.65", "Rh -0.91 4.73 18.65", "Rh -1.86 7.58 18.67", "Rh 0.97 -0.93 18.69", "Al -5.64 4.75 20.11", "Al -3.74 8.51 20.11", "Al 0.97 3.77 20.12", "Al -1.86 2.85 20.12", "Al 4.73 1.90 20.13", "Al 2.85 -1.85 20.13", "Al 0.02 6.62 20.13", "Al -2.81 5.69 20.13", "Al 1.91 0.95 20.14", "Al -0.91 0.00 20.14", "Rh 6.62 0.98 21.56", "Rh 0.02 1.89 21.58", "Rh -0.92 4.74 21.60", "Rh 1.91 5.67 21.61", "Rh 2.85 2.84 21.61", "Rh 3.79 0.03 21.61", "Rh -1.85 7.56 21.62", "Rh -4.69 6.62 21.63", "Rh -3.74 3.79 21.63", "Rh 0.97 -0.93 21.69", "Al 0.95 3.81 23.09", "Al -3.72 8.48 23.09", "Al -1.88 2.83 23.11", "Al -5.61 4.76 23.12", "Al 0.03 6.60 23.14", "Al -2.81 5.69 23.14", "Al 1.91 0.91 23.22", "Al 4.73 1.96 23.22", "Al 2.84 -1.83 23.23", "Al -0.90 -0.01 23.24", "Rh 6.66 0.90 24.49", "Rh -0.02 1.97 24.49", "Rh 3.91 0.03 24.53", "Rh 2.74 2.83 24.55", "Rh -0.92 4.73 24.60", "Rh -1.86 7.55 24.62", "Rh -3.74 3.79 24.63", "Rh 1.87 5.64 24.65", "Rh -4.65 6.66 24.67", "Rh 0.97 -0.92 24.84", "Al -5.56 4.76 26.05", "Al -1.92 2.81 26.06", "Al -2.75 5.59 26.07", "Al -0.02 6.68 26.07", "Al 0.91 3.76 26.34", "Al 5.74 -0.83 26.34", "Al 3.89 2.83 26.61", "Al 2.80 0.09 26.61", "Al 1.97 -2.72 26.61", "Al 0.01 0.92 26.62"]}, "run_times": ["search for the boundary's low forms, on the learned potential NEP89 (in LAMMPS) and the learned potential PET-MAD, 4 runs: 1,012 to 1,341 s each on 16 vCPUs (AMD EPYC).", "r²SCAN relaxation of the bulk, in our DFT code (2 atoms): 17 s on 16 vCPUs (AMD EPYC).", "r²SCAN relaxation of one form of the boundary, with single points of it and of the perfect crystal, in our DFT code, 4 runs (176 to 220 atoms): 301 to 520 s each on 32 vCPUs (AMD EPYC).", "r²SCAN relaxation of one form of the boundary, with single points of it and of the perfect crystal, in our DFT code, 3 runs (96 to 110 atoms): 366 to 507 s each on 16 vCPUs (AMD EPYC, Intel Xeon).", "r²SCAN single points of the bicrystal and the perfect crystal, in our DFT code, 7 runs (96 to 220 atoms): 34 to 147 s each on one H100.", "r²SCAN single points of the bicrystal and the perfect crystal, in our DFT code (180 atoms): 1,496 s on 32 vCPUs (AMD EPYC).", "search for the weakest cut, on the learned potential PET-MAD (180 atoms): 87 s on 16 vCPUs (AMD EPYC).", "r²SCAN relaxation and single point of the cleaved cell, in our DFT code, 2 runs (180 atoms): 1,139 to 1,791 s each on 32 vCPUs (AMD EPYC, Intel Xeon).", "PBEsol relaxation of the bulk, in our DFT code (2 atoms): 13 s on 16 vCPUs (AMD EPYC).", "PBEsol single points of the bicrystal and the perfect crystal, in our DFT code (180 atoms): 51 s on one H100.", "PBEsol single point of the cleaved cell, in our DFT code (180 atoms): 448 s on 32 vCPUs (Intel Xeon).", "RPBE relaxation of the bulk, in our DFT code (2 atoms): 14 s on 16 vCPUs (AMD EPYC).", "RPBE single points of the bicrystal and the perfect crystal, in our DFT code (180 atoms): 45 s on one H100.", "RPBE single point of the cleaved cell, in our DFT code (180 atoms): 596 s on 32 vCPUs (AMD EPYC).", "search for the perfect crystal's weakest flat cut, on the learned potential PET-MAD (10 atoms): 14 s on 8 vCPUs (AMD EPYC).", "r²SCAN relaxation and single point of the cleaved cell, in our DFT code (10 atoms): 214 s on 8 vCPUs (AMD EPYC 9755)."]}